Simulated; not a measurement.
{"reaction": "MoO2Br2 + Si(NH2)(OSiH3)3 → MoO(OSi(OSiH3)3)(NH2)Br2", "site": "Si(NH2)(OSiH3)3 stands for an amino group on oxide. The surface is silicon oxynitride.", "what": "Addition across Mo=O. It breaks Si–N, and makes Mo–N and Si–O.", "about": "In area-selective deposition, unwanted growth often starts at a few sites or flaws of the surface that should stay bare. This is one first reaction at such a site, of a precursor, a fragment of one, an inhibitor, a co-reactant or a by-product. The second reactant is a small molecule that stands for one site of a surface, and its other groups only cap the bonds that would go on into the solid. It's free in the gas, so it lacks the solid's stiffness, crowding and neighbouring sites, and a cap that bends round and binds can set a value or a trend. Each molecule is taken as a monomer, though some dimerise, as many of Al's do. The entropies and rates are those of two free molecules, so they don't give a chance of sticking to a surface. The reaction was listed by rule, so the same pair may react faster in another way, and its molecules may never have been made. A complex may be held by a cap, and needn't be the lowest. Formulas show which atoms were joined at the start, and no multiple bonds.", "method": {"program": "PySCF 2.15.1, in Gaussian basis sets with density fitting. Elements beyond Kr have scalar-relativistic core potentials, and lighter ones no relativity.", "search": "The learned potential OrbMol-v2 searched each molecule's shapes, conformers and spins. It sought the path from random guesses with the bonds half made, and by drawing the free molecules together, and followed each saddle down on both sides. Isomers of one complex are taken to interconvert freely.", "structures": "The lowest few forms of each molecule and the lowest path's saddles were relaxed in ωB97X-D3(BJ), in def2-TZVP with def2-SVP on C and H. So were that path's intermediates, and the reactants' complex and the deepest one where the potential binds them by over 34 kJ/mol, in one whole spin. That functional also gave the harmonic vibrations (by finite differences), the dipoles, the Mayer bond orders and the Hirshfeld charges, whose free atoms are spherical, spin-restricted Hartree–Fock ones.", "energies": "Single points on those structures in def2-TZVPD, with no counterpoise correction. ωB97M-V is the main method, and each molecule has the spin that is lowest in it. Open shells are unrestricted, and so is a singlet saddle, pair's complex or molecule with a partly filled d shell, where ωB97X-D3(BJ) finds that lower. Those states were tested for stability only in that functional, from which the others start. The d⁰ molecules of Cr, Ru and Os were tested too, unless a doubt says otherwise, but are taken as open shells only where all four functionals prefer that by 8 kJ/mol or more, since exact exchange favours it. Other singlet molecules are restricted and untested. r²SCAN has no exact exchange, and usually puts barriers too low. Spin–orbit coupling is left out, but for the levels of free O, OH and halogen atoms, which are from separate first-order PBE0 runs in our DFT code.", "thermal_terms": "Ideal gases at 1 bar, of rigid rotors with unscaled harmonic vibrations, each in one conformer. The entropy of modes under about 100 cm⁻¹ is damped by Grimme's formula. All the methods share these terms.", "rates": "Transition-state theory from the free reactants over each saddle, with Eckart's tunnelling. That is in series with their meeting, as hard spheres 5 Å across, and with the products' parting, by detailed balance with such a meeting (or for a single product, with its falling apart at kT/h). They're forward rates, in the limit of high pressure, with any complex in a steady state. An error of 10 kJ/mol changes one eightfold at 300 °C. The shared entropies' error can be tenfold too, and isn't in the spread."}, "known_errors": ["Against measurements on small molecules, ωB97M-V missed three of our five marks. Its reaction enthalpies are off by 7 kJ/mol on average (8%) in 27 cases with no transition metal, which passed, and by 20 (24%) in 14 with one, which missed. Its 16 rates of abstraction are off threefold on average, which passed. Its 12 other rates are off twentyfold, and their changes between like cases by 106%, which missed. The worst are its only two of transition metals: Ti(NMe2)4 with NH3 is ten million times too slow, for no known reason, and Fe(CO)4 with H2, which changes spin, 20,000 times too fast. Its 20 activation energies are off by 7 kJ/mol (42%), which missed. In that order CCSD(T), which lacks that Ti case, is off by 6%, 16%, elevenfold, eightfold and 21%. Four more cases have no calculated rate. Nearly all the rates are of silanes and germanes, and none is of Mo, W, Ru, Rh or Ir, nor of an exchange between centres, a silylation, an addition to an oxo or a transfer of O.", "In 47 random cases with a rate, most of them small, a separate search from other random starts gave one over ten times higher in 1 (2%), by 300,000 times, and over ten times lower in 2.", "DFT refines only the potential's lowest saddle for a stage, unless that fails. ", "No site's model was checked against a measurement on a surface. So a small difference between two sites may be chance."], "molecules": {"MoO2Br2": {"spin": "singlet", "charges_e": ["Mo +0.83"], "dipole_D": 1.25, "symmetry_number": 2}, "Si(NH2)(OSiH3)3": {"spin": "singlet", "reacting_bonds": ["Si–N 1.70 Å, order 1.31"], "charges_e": ["Si +0.58"], "dipole_D": 1.16, "symmetry_number": 1}, "MoO(OSi(OSiH3)3)(NH2)Br2": {"spin": "singlet", "reacting_bonds": ["Mo–N 1.89 Å, order 1.44", "Si–O 1.64 Å, order 1.12"], "charges_e": ["Mo +0.87", "Si +0.58"], "dipole_D": 3.73, "symmetry_number": 1}}, "the_parted_bond_in_the_product": "Si–N 4.13 Å, order 0.00", "reaction_enthalpy_at_298_K_kJ_mol": {"ωB97M-V": -50.8, "PW6B95-D3(BJ)": -60.6, "PBE0-D3(BJ)": -50.3, "r²SCAN-D4": -46.1, "range": "14.5 kJ/mol, 28% of their mean size", "signs": "agree"}, "of_which_zero_point_kJ_mol": 7.9, "reaction_entropy_at_298_K_J_mol_K": -222.9, "ωB97M-V_reaction_free_energy_at_1_bar_kJ_mol": {"100 °C": 32.4, "200 °C": 54.5, "300 °C": 76.3, "400 °C": 97.8}, "paths": [{"whole_spin": "singlet", "tries": 272, "path": "The lowest found. A lower one may exist.", "stages": [{"saddle_between": "the reactants' complex and the product, by descents on the potential, whose saddle is like this one", "imaginary_mode_cm-1": "44i", "enthalpy_over_the_free_reactants_at_298_K_kJ_mol": {"ωB97M-V": 9.3, "PW6B95-D3(BJ)": -8.0, "PBE0-D3(BJ)": 2.5, "r²SCAN-D4": 7.9, "range": "17.3 kJ/mol, of values near zero", "signs": "differ"}, "of_which_zero_point_kJ_mol": 12.6, "entropy_at_298_K_J_mol_K": -257.1, "parting": ["Si–N 1.88 Å, order 0.91"], "forming": ["Mo–N 2.17 Å, order 0.69", "Si–O 1.87 Å, order 0.67"], "other_bonds_between_the_two": ["Mo–O 2.52 Å, order 0.18"], "charge_on_the_first_reactants_atoms_e": 0.01, "structure_Å": "Mo 0.00 0.00 0.00; Br -0.63 -1.26 1.96; Br -0.35 -1.86 -1.57; O -1.30 0.93 -0.36; O 1.19 1.16 0.66; N 1.52 0.48 -1.47; H 1.69 -0.15 -2.24; H 1.36 1.42 -1.83; Si 2.75 0.40 -0.05; O 2.23 -1.13 0.31; Si 2.75 -2.39 1.26; H 2.74 -1.98 2.69; H 1.84 -3.53 1.04; H 4.13 -2.73 0.85; O 4.03 0.37 -1.09; Si 5.64 0.54 -0.75; H 6.07 -0.41 0.30; H 6.37 0.24 -2.01; H 5.96 1.93 -0.33; O 3.59 0.99 1.25; Si 3.14 1.52 2.74; H 4.35 1.47 3.60; H 2.09 0.65 3.32; H 2.65 2.92 2.67"}], "lowest_complexes_found": [{"what": "the reactants' complex", "enthalpy_over_the_free_reactants_at_298_K_kJ_mol": {"ωB97M-V": -84.5, "PW6B95-D3(BJ)": -88.9, "PBE0-D3(BJ)": -76.8, "r²SCAN-D4": -64.5, "range": "24.4 kJ/mol, 31% of their mean size", "signs": "agree"}, "entropy_at_298_K_J_mol_K": -241.6, "parting": ["Si–N 1.76 Å, order 1.06"], "forming": ["Mo–N 2.36 Å, order 0.40", "Si–O 4.10 Å, order 0.00"], "other_bonds_between_the_two": ["Mo–O 2.45 Å, order 0.15"], "charge_on_the_first_reactants_atoms_e": -0.13}]}], "rates": {"°C": [100, 200, 300, 400], "log10_rate_constant_cm3_per_molecule_and_s": {"ωB97M-V": [-21.1, -20.6, -20.2, -19.9], "PW6B95-D3(BJ)": [-18.7, -18.7, -18.6, -18.6], "PBE0-D3(BJ)": [-20.1, -19.8, -19.6, -19.4], "r²SCAN-D4": [-20.9, -20.4, -20.1, -19.8], "range": [2.4, 1.9, 1.6, 1.3]}, "ωB97M-V_log10_chance_per_collision": [-11.4, -10.9, -10.6, -10.4], "ωB97M-V_limited_at_300_°C_by": "a saddle", "ωB97M-V_tunnelling_factor_at_the_highest_saddle": [1.0, 1.0, 1.0, 1.0]}, "doubts": ["Some of these results are doubtful; see the notes after them."], "notes_on_the_results": {"doubts": ["In the product the new group has bent back and binds the metal again (Mo–O 2.63 Å, order 0.15), which lowers its enthalpy and entropy. A surface may not allow that, unless it's by a neighbouring group of the site itself.", "The highest saddle is also held by another of the model's groups (Mo–O 2.52 Å, order 0.18). Unless that is a neighbouring group of the site itself, a surface may not offer it, so the saddle may lie too low."]}, "run_times": ["search over shapes, conformers and spins, with the learned potential OrbMol-v2, 3 runs (5 to 24 atoms): 17 to 126 s each on 4 vCPUs (AMD EPYC, Intel Xeon).", "ωB97X-D3(BJ) relaxations and vibrations, and single points in four functionals, in PySCF (5 atoms): 280 s on 8 vCPUs (AMD EPYC).", "ωB97X-D3(BJ) relaxations and vibrations, and single points in four functionals, in PySCF (19 atoms): 1,183 s on 16 vCPUs (AMD EPYC).", "ωB97X-D3(BJ) relaxations and vibrations, and single points in four functionals, in PySCF (24 atoms): 11,579 s on 32 vCPUs (AMD EPYC).", "search for a reaction's path, with the learned potential OrbMol-v2, 2 runs (24 atoms): 1,148 to 1,971 s each on 16 vCPUs (AMD EPYC).", "ωB97X-D3(BJ) saddle search and vibrations, and single points in four functionals, in PySCF (24 atoms): 4,583 s on 32 vCPUs (AMD EPYC).", "ωB97X-D3(BJ) relaxation of a complex, its vibrations, and single points in four functionals, in PySCF (24 atoms): 7,988 s on 32 vCPUs (AMD EPYC)."]}